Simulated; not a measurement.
{"formula": "Ba4SiAt4", "space_group": "C2/m", "property": "Bader charges", "method": {"name": "r²SCAN+rVV10, with Bader's analysis of the density", "program": "our DFT code", "known_error": "In our tests on over 100 crystals, our DFT code's and VASP's mean charges of an element differed by 0.01 e in the median, and by about 0.3 e at most, in perchlorates, where our DFT code's match a calculation with all the electrons."}, "notes": ["A Bader charge is not an oxidation state: in a salt it's usually smaller, and in an alloy it also counts how the atoms share the space.", "Our own script averages the atoms' charges, and gives any maximum of the density on a bond between two like atoms of a non-metal or metalloid to those atoms.", "The values leave out spin–orbit coupling.", "The remaining notes are on the crystal's structure and ground state.", "Nearly all the compounds of At from which the hull is built are copies of like elements' compounds, so a missing competing phase is likelier than usual.", "Spin–orbit coupling, left out unless a result names it, is strong in At. In our r²SCAN tests it raised four astatides' formation energies by 0.2 eV per At atom, lowered KAtF₄'s by as much, and narrowed the astatides' gaps by up to 0.9 eV."], "caution": "The crystal's structure or ground state is in some doubt; see the notes after the results.", "values": {"mean_charges_e": {"Ba": 1.32, "Si": -2.18, "At": -0.77}, "mean_basin_volumes_Å3": {"Ba": 31.5, "Si": 53.8, "At": 62.4}}, "structure": {"cell": {"a": 16.652, "b": 4.975, "c": 12.033, "beta": 119.36}, "sites": [["Ba", "4i", 0.1784, 0, 0.2786], ["Ba", "4i", 0.4144, 0, 0.0896], ["Si", "2a", 0, 0, 0], ["At", "4i", 0.1927, 0, 0.7899], ["At", "4i", 0.3984, 0, 0.5799]], "relaxed_in": "r²SCAN+rVV10", "starting_structure": "a guess, made by putting other elements into another crystal's structure, with its cell estimated from like compounds, by learned potentials and a fit to DFT's volumes"}, "ground_state": {"method": "r²SCAN+rVV10", "program": "our DFT code", "energy_above_hull_meV_per_atom": 9, "magnetic_order": "none"}, "notes_on_the_results": {"notes": ["The remaining notes are on the crystal's structure and ground state.", "At its size, the gap in r²SCAN+rVV10 is typically 20 to 40% too narrow, by our tests, and can be under half the real one."]}, "run_times": {"this_property": ["Our DFT code, r²SCAN+rVV10 single point with Bader charges (9 atoms, 108 k-points): 20 s on 16 vCPUs (Intel Xeon)."]}}